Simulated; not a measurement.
{"title": "Diffusion of W through Pd₂Si, as an interstitial", "series": ["Guests in Pd₂Si, between the sites", "W in silicides, between the sites"], "method": "Plane-wave PAW DFT in our DFT code, in a neutral periodic cell of the ideal crystal, of fixed size, at 0 K, with no zero-point energy or spin–orbit coupling. The learned potential PET-OMat-S 1.0 proposed starting structures, and gives none of the values. r²SCAN relaxed them with quicker settings: a 2×2×2 k-mesh, a smearing of 0.2 eV, coarser grids, larger cores for a host's late metals, and plane waves that fade out around 390 eV. r²SCAN's energies are single points at those structures, on a 6×6×5 mesh (interpolated from a coarser one) with that cutoff at 390 eV and a search for lower electronic and magnetic states, and are extrapolated from a smearing of 0.1 eV to none. PBEsol, RPBE and optB86b-vdW gave single points on the coarse mesh, with spin only where r²SCAN has moments and with those structures stretched to each one's own lattice, and take r²SCAN's correction for the mesh.", "search": "The potential found 20 forms and tried 71 paths between them. r²SCAN then made 29 relaxations, screened the saddles that could matter by single points, and made 20 climbing-image elastic bands, from bent starts. No saddle's vibrations were calculated. The search lets the guest push out a host atom that stays near, but adds no other defect to the ideal crystal. This is diffusion through the perfect lattice, while in a real film grain boundaries are often much faster.", "definitions": "The migration barrier is the highest saddle of the lowest path found on which the guest can travel without end, over the defect's lowest form. The highest saddle over the guest's own element is the solution energy plus the barrier. The guest comes from body-centred cubic W. A relaxation volume is by how much the defect would swell the crystal at a fixed shape (which the bulk modulus also assumes), and directions are on the conventional cell's three axes.", "known_errors": "Interstitials' barriers in compounds haven't been checked against measurements. In tests, a final mesh 1.6 times as dense moved 9 barriers by 0.01 eV on average (0.4% of their size, and 0.03 eV at most), and 21 vacancies' formation energies by 0.03 eV on average (1.4% of their size, and 0.13 eV at most). Cells of twice the size moved 14 barriers by 0.09 eV on average (3.0% of their size, and 0.39 eV at most), and 12 vacancies' formation energies by 0.07 eV on average (2.3% of their size, and 0.29 eV at most). VASP in our DFT code's place moved 7 barriers by 0.01 eV on average (0.3% of their size, and 0.02 eV at most), and 4 vacancies' formation energies by 0.01 eV on average (0.3% of their size, and 0.02 eV at most). The search can miss a lower path or form. Of 53 routes that a test searched again, twice as hard and with other potentials, 4 ended with a saddle or a resting form over 0.1 eV lower, and 2 with one that much higher, by up to 23% of the barrier. ", "doubts": ["Some of these results are doubtful; see the notes after them."], "host": {"name": "Pd₂Si", "structure": "Fe₂P type", "space_group": "P-62m (189)", "r²SCAN lattice constants, Å": [6.468, 6.468, 3.505], "r²SCAN bulk modulus, GPa": 194, "supercell": "108 sites, at least 11.2 Å from their images", "formation energy, eV per atom": {"r²SCAN": -0.69, "PBEsol": -0.76, "RPBE": -0.66, "optB86b-vdW": -0.67}, "r²SCAN mean Bader charges, e": {"Pd": -0.39, "Si": 0.78}, "r²SCAN chemical potentials, in eV from the pure elements'": {"Pd-rich": {"Pd": 0.0, "Si": -2.08}, "Si-rich": {"Pd": -1.04, "Si": 0.0}}}, "values": {"migration barrier, eV": {"r²SCAN": 2.08, "PBEsol": 1.98, "RPBE": 1.86, "optB86b-vdW": 1.91}, "solution energy, eV": {"r²SCAN": 2.74, "PBEsol": 2.98, "RPBE": 2.54, "optB86b-vdW": 2.79}, "highest saddle over the guest's own element, eV": {"r²SCAN": 4.82, "PBEsol": 4.96, "RPBE": 4.4, "optB86b-vdW": 4.7}, "directions": "That barrier is for travel within the (0 0 1) plane or any equivalent.", "migration barrier in all three dimensions, eV": {"r²SCAN": 2.37, "PBEsol": 2.41, "RPBE": 2.13, "optB86b-vdW": 2.3}, "agreement": "r²SCAN, PBEsol, RPBE and optB86b-vdW put the migration barrier from 1.86 to 2.08 eV, a spread of 11% of r²SCAN's value."}, "rates": {"about": "Each is log₁₀ of a rate in s⁻¹, as ν exp(−E/kT) with that functional's energy. ν is 1.9 THz, the frequency in a sine-shaped well of the limiting hop's r²SCAN height, length and mass. That leaves out the entropy and the number of equivalent hops, which can add two or more decades, and an error of 0.1 eV is 0.75 decades at 400 °C.", "one interstitial's passages over the highest saddle": {"100 °C": {"r²SCAN": -15.9, "PBEsol": -14.5, "RPBE": -12.8, "optB86b-vdW": -13.5}, "400 °C": {"r²SCAN": -3.3, "PBEsol": -2.6, "RPBE": -1.6, "optB86b-vdW": -2.0}, "800 °C": {"r²SCAN": 2.5, "PBEsol": 3.0, "RPBE": 3.6, "optB86b-vdW": 3.3}}}, "the lowest form, in r²SCAN": {"form": "The guest is on a site of Pd, 0.2 Å from its centre. Empty or shared site: Pd (5.1 Å from the guest). An atom of Pd (4.3 Å from the guest) lies off the sites, 2.39 Å from an atom of Si. An atom of Pd (5.6 Å from the guest) lies off the sites, 2.35 Å from an atom of Si.", "guest's nearest atoms' distances, Å": {"Si": [2.47, 2.56, 2.58, 2.59, 2.6], "Pd": [2.82, 2.82, 2.87, 2.93, 2.94, 2.99, 3.2]}, "guest's Bader charge, e": 0.54, "guest's Bader volume, Å³": 15.5, "guest's moment, μB": 0.0, "relaxation volume, Å³": 21.0, "atoms around the guest (x y z from it, Å)": "Si 1.42 -1.57 1.27; Si -1.85 0.28 -1.74; Si -1.84 0.26 1.78; Si 1.41 -1.54 -1.53; Si 1.43 2.16 0.12; Pd -0.96 -2.05 -1.68; Pd -0.27 2.23 -1.70; Pd -0.27 2.22 1.80; Pd 2.33 0.72 -1.62; Pd -0.87 -2.04 1.93; Pd 2.22 0.64 1.89; Pd -2.46 2.05 0.06; Pd -3.01 -1.22 0.12; Pd 0.18 -0.05 -3.31"}, "the highest saddle, in r²SCAN": {"on a hop in which": "the guest moves 3.1 Å and an atom of Pd moves 2.96 Å", "guest's nearest atoms' distances, Å": {"Si": [2.41, 2.88, 3.06, 3.13], "Pd": [2.43, 2.5, 2.53, 2.92, 2.94, 3.07, 3.11]}, "guest's Bader charge, e": 0.82, "guest's Bader volume, Å³": 15.3, "guest's moment, μB": 0.0, "relaxation volume, Å³": 27.0, "atoms around the guest (x y z from it, Å)": "Si 1.14 0.24 2.11; Pd -2.04 0.02 1.32; Pd -0.40 2.02 -1.40; Pd 0.44 -2.13 -1.30; Si -2.06 -1.66 -1.15; Pd 1.74 2.29 0.50; Pd 2.46 -1.51 0.58; Si 1.09 0.20 -2.85; Pd -0.49 1.99 2.29; Pd 0.32 -1.99 2.37; Si -2.14 2.25 0.39; Pd -1.24 -0.20 -2.92; Pd 3.01 0.52 -1.26"}, "path": {"about": "Energies here are r²SCAN's with the quicker settings, over form A, which is the lowest with the final ones. These hops can be repeated without end, and each round advances the guest by 3.23 Å along [1 1 0] on average.", "forms": {"A": {"energy, eV": 0.0, "form": "The guest is on a site of Pd, 0.2 Å from its centre. Empty or shared site: Pd (5.1 Å from the guest). An atom of Pd (4.3 Å from the guest) lies off the sites, 2.39 Å from an atom of Si. An atom of Pd (5.6 Å from the guest) lies off the sites, 2.35 Å from an atom of Si."}, "B": {"energy, eV": 0.1, "form": "The guest is on a site of Pd, 0.54 Å from its centre. An atom of Pd (2.5 Å from the guest) lies off the sites, 2.42 Å from an atom of Si."}, "C": {"energy, eV": 0.13, "form": "The guest lies off the sites, 1.75 Å from the nearest. Empty or shared sites: Si (1.8 Å from the guest), Si (1.8 Å from the guest). An atom of Si (2.5 Å from the guest) lies off the sites, 2.4 Å from an atom of Pd. An atom of Si (2.5 Å from the guest) lies off the sites, 2.4 Å from an atom of Pd."}, "D": {"energy, eV": 0.18, "form": "The guest is on a site of Pd, 0.2 Å from its centre. Empty or shared sites: Si (2.3 Å from the guest), Pd (2.7 Å from the guest). An atom of Si (2.5 Å from the guest) lies off the sites, 2.37 Å from an atom of Pd. An atom of Pd (2.7 Å from the guest) lies off the sites, 2.37 Å from an atom of Si. An atom of Pd (3.2 Å from the guest) lies off the sites, 2.34 Å from an atom of Si."}}, "hops": [{"from": "B", "to": "C", "in which": "the guest moves 1.45 Å and an atom of Pd moves 1.44 Å", "top, eV": 0.5}, {"from": "C", "to": "D", "in which": "the guest moves 3.1 Å and an atom of Pd moves 2.96 Å", "top, eV": 2.13}, {"from": "D", "to": "D", "in which": "an atom of Pd moves 1.37 Å and an atom of Pd moves 1.37 Å", "top, eV": 0.38}, {"from": "D", "to": "C", "in which": "the guest moves 3.1 Å and an atom of Pd moves 2.96 Å", "top, eV": 2.13}, {"from": "C", "to": "B", "in which": "the guest moves 1.45 Å and an atom of Pd moves 1.44 Å", "top, eV": 0.5}]}, "notes_on_the_results": {"doubts": ["With the quicker settings r²SCAN also found a structure 0.13 eV under the lowest interstitial, in which the defect has come apart or disordered the host. It isn't counted.", "With the highest saddle the whole cell distorts (its far half by 0.12 Å), so that energy may depend much on the cell's size."]}, "run_times": ["r²SCAN relaxation of the perfect supercell, in our DFT code (108 atoms): 83 s on 16 vCPUs (AMD EPYC).", "r²SCAN single points at the full cutoff, on the fine mesh with a search for lower electronic states, and on the coarse mesh, in our DFT code, 6 runs (108 to 109 atoms): 28 to 41 s each on one H100.", "single points in PBEsol, RPBE, optB86b-vdW, in our DFT code, 2 runs (108 to 109 atoms): 11 to 30 s each on one H100.", "relaxations of a reference crystal or molecule in each functional, in our DFT code, 8 runs (1 to 9 atoms): 4 to 43 s each on 8 vCPUs (AMD EPYC, Intel Xeon).", "a search for forms and paths with the learned potential PET-OMat-S 1.0, which only proposes structures, 2 runs (109 atoms): 776 to 1,272 s each on 8 vCPUs (AMD EPYC, Intel Xeon).", "a stretch of the search for the lowest path, which is many r²SCAN relaxations and elastic bands, in our DFT code (109 atoms): 837 s on one H100."]}